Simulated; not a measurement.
{"formula": "Ac3AlVS7", "space_group": "P6_3", "property": "magnetic ordering temperature, exchange couplings and magnons", "method": {"name": "r²SCAN linear response, with a classical Monte Carlo", "program": "The DFT code and UppASD 6.0.2"}, "notes": ["These values belong to the calculated collinear order, which may well not be the real one, and another order would have others.", "The spins are turned slightly, with all the electrons free to relax, and the energy is mapped on E = −Σ J e·e over pairs of unit vectors, so a positive J favours parallel spins.", "The Curie–Weiss temperature is much rougher than an ordering temperature, and can have the wrong sign where couplings compete.", "A coupling's neighbours are the number of such pairs that an atom of its first site has, on average.", "With the same couplings, quantum spins S would have mean-field and Curie–Weiss temperatures (S + 1)/S times as large as these classical ones.", "The values leave out spin–orbit coupling.", "The remaining notes are on the crystal's structure and ground state.", "r²SCAN can choose the wrong magnetic order, or give one to a crystal that really has none."], "caution": "Some of these results are doubtful; see the notes after them.", "structure": {"cell": {"a": 10.619, "c": 6.048}, "sites": [["Al", "2b", "1/3", "2/3", 0], ["Ac", "6c", 0.132, 0.3728, 0.5781], ["V", "2a", 0, 0, 0.3552], ["S", "2b", "1/3", "2/3", 0.3654], ["S", "6c", 0.079, 0.2228, 0.1068], ["S", "6c", 0.1097, 0.5903, 0.8608]], "relaxed_in": "r²SCAN", "starting_structure": "a guess, made by putting other elements into another crystal's structure, and relaxing or resizing it with learned potentials"}, "values": {"neel_temperature_K": null, "mean_field_temperature_K": 445, "curie_weiss_temperature_K": -352, "model_keeps_the_order": true, "magnon_bandwidth_meV": 89, "fastest_magnon_speed_km_per_s": 42, "mean_spins_with_what_they_induce_μB": {"V": 2.85}, "chief_couplings": [{"pair": "V–V", "distance_Å": 3.02, "neighbours": 2, "spins": "opposed", "J_meV": -50.9}, {"pair": "V–V", "distance_Å": 6.05, "neighbours": 2, "spins": "parallel", "J_meV": 6.0}, {"pair": "V–V", "distance_Å": 9.07, "neighbours": 2, "spins": "opposed", "J_meV": -0.8}]}, "ground_state": {"method": "r²SCAN", "program": "dft", "energy_above_hull_meV_per_atom": 0, "magnetic_order": "antiferromagnetic"}, "notes_on_the_results": {"notes": ["In this calculation it is an insulator.", "All of one atom's couplings add up to: V +115 meV. In such a sum each counts as positive where it favours this order. The model fades them out between 7 and 14 Å, and each sum is of the faded ones, though the chief couplings are given whole. In the model, parallel spins lie 103 meV per spin above this order, with the structure held.", "This order isn't quite stable in the model, but cooling it in UppASD finds nothing that is lower by a thousandth of its energy.", "In a classical Monte Carlo (UppASD) it orders at 10 K, against 445 K in mean field. Its couplings of over a twentieth of the strongest join the spins only into chains. The Monte Carlo's figure then rests on what little holds the order together, and on the shape of the sample that was simulated, so it isn't given as a value. Whether and where the real crystal orders would also depend on quantum fluctuations and on the anisotropy, which is left out.", "The magnons are from linear spin-wave theory without anisotropy. The long waves' speed in the slowest direction couldn't be settled.", "The response is on a k-mesh of 45 points, with a smearing of 0.05 eV.", "The remaining notes are on the crystal's structure and ground state.", "Without a U, the gap in r²SCAN of a compound with moments on an open d shell can be several times too narrow."]}, "run_times": {"this_property": ["r²SCAN single point (24 atoms, 45 k-points, spin-polarised, light settings): 45 s on 16 vCPUs (Intel Xeon).", "r²SCAN single point with exchange couplings (24 atoms, 45 k-points, spin-polarised): 4.0 min on 16 vCPUs (Intel Xeon).", "UppASD, classical Heisenberg Monte Carlo temperature scan with the model's ground state and spin waves (2 spins and 50 couplings per cell, supercells of some thousands of spins): 2.9 min on 2 vCPUs (AMD EPYC).", "Together these used 82 vCPU-minutes."]}}